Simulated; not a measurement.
{"material": "P4/mmm TiAl(101) on Pbca HfO₂(011)", "family": "metals on semiconductors and insulators", "design": {"substrate": "HfO2 Pbca", "film": "TiAl", "fit": 1}, "method": "One abrupt interface between two stoichiometric slabs in vacuum, at 0 K, with the film strained to the substrate. Indices are on the axes of each space group's standard setting. Each crystal was relaxed beforehand in r²SCAN+rVV10 in VASP. The learned potential PET-MAD ranked its faces and endings, and with D3 chose the arrangement, and but for magnetic metals and some other magnets set the film's thinning and inner displacements and each slab's far face, which DFT holds as they are. r²SCAN+rVV10 in our DFT code (PAW, 480 eV, dipole correction) relaxed up to 6 Å on each side of the interface, and the same atoms of each slab alone, for up to three pairs of endings. The values are those of the pair with the highest work of separation less the cost of its two cuts, which is the potential's less what the bare slabs gain in DFT. Band edges are those of the unstrained bulk crystals in HSE06, plus any spin–orbit shift from r²SCAN in VASP, lined up by the atoms' potentials in each slab's middle, and followed to the interface along any field there.", "check_against_measurements": {"summary": "The barriers were compared with published measurements on 249 pairs, whatever face was measured and with a pair's two barriers related by its measured gap, and were 0.45 eV off for electrons and 0.53 for holes (root mean square), with the largest misses on wide gaps. Their differences between two substrates under one metal beat predicting none, though for electrons only narrowly without the gaps of over 5 eV, but those between two metals on one substrate didn't: they were 0.44 eV off against 0.38, though 70% of those measured at 0.2 eV or more had the right sign. The works were compared with those of 62 pairs, mostly from liquid drops on ceramics or glass and then raised by 28% (the median by which the solid metals' calculated surface energies exceed their liquids' measured surface tensions), and were 0.76 J/m² too high on average, most of all on nitrides, SiC and diamond, and their differences were worse than predicting none (1.04 against 0.54 J/m²). The dipole is unchecked. Where two metals' barriers were calculated to differ by 0.65 eV or more, the measured difference was typically a third of that, so a ranking of metals is the calculation's, and may not hold in real contacts. The 25 electron barriers that were calculated at 0.6 eV or less, with 1.5 eV or more for holes, were 0.5 eV too low on average. About a fifth of the library was added after this comparison: most of its magnets, ordered alloys and semimetals, every crystal of over 24 atoms, and those with Pr, Nd or a noble gas. Eleven electron barriers with those metals, seven of them Cr's, were then 0.77 eV off, or 0.43 without Cr on BN, which was 2.2 eV too low. Three more were stopped unfinished.", "properties": {"electron barrier": {"bar": "missed, with an error in a change of substrate of 0.63 eV, against a bar of 0.40 and 1.31 for predicting no change", "least_change_taken_as_resolved": "0.65 eV"}, "hole barrier": {"bar": "missed, with an error in a change of substrate of 0.80 eV, against a bar of 0.40 and 1.71 for predicting no change", "least_change_taken_as_resolved": "0.8 eV"}}, "failed": {"a barrier's change between two metals on one substrate": "an error of 0.44 eV, against a bar of 0.40 and 0.38 for predicting no change", "work of separation": "an error in a change of 1.04 J/m², against a bar of 0.45 and 0.54 for predicting no change"}}, "known_limit": "Against measurements of liquid metals on crystals with a gap, this method's works of separation did worse than predicting no change. They are those of ideal, clean faces, and can be many times the measured ones, above all on diamond, SiC and nitrides.", "warnings": ["Nothing tests how far the two crystals would react in time, or whether this interface could be grown. Other faces, endings or oxygen contents can give very different values."], "substrate": {"formula": "HfO2", "space_group": "Pbca", "lattice_lengths_A": [5.037, 9.968, 5.214], "face": "(011)", "cells_in_the_ending": 1, "outer_planes_before_relaxing": "HfO, HfO₂ at 0.4 Å, O₃ at 0.8 Å, HfO at 1.2 Å", "on_the_relaxed_bare_face": "each element's outermost atom lies at a depth of 0.0 Å for O and 0.7 Å for Hf", "hse06_gap_eV": 6.01, "r2scan_rvv10_gap_without_spin_orbit_coupling_eV": 4.88, "spin_orbit_coupling_included": true, "bare_ionisation_energy_eV": 7.66, "bare_electron_affinity_eV": 1.66}, "film": {"formula": "TiAl", "space_group": "P4/mmm", "lattice_lengths_A": [2.806, 2.806, 4.061], "face": "(101)", "cells_in_the_ending": 1, "outer_planes_before_relaxing": "TiAl, TiAl at 2.3 Å", "on_the_relaxed_bare_face": "each element's outermost atom lies at a depth of 0.0 Å for Al and 0.1 Å for Ti", "note": "The lattice lengths are the unstrained crystal's, and the bare levels the strained film's.", "bare_work_function_eV": 4.37}, "fit": "4 cells of TiAl(101) on 1 of HfO₂(011), with [10-1] along [100], in 56.7 Å² and 136 atoms; the film is strained by +2.0% and +0.2% in the plane and −0.2% along its normal", "values": {"electron_barrier_eV": 1.3, "hole_barrier_eV": 4.71, "work_of_separation_J_per_m2": 1.82, "shortest_distance_across_A": 2.01, "interface_dipole_eV": 1.42}, "standard_errors": {}, "definitions": {"electron_barrier_eV": "The substrate's conduction edge less the Fermi level.", "hole_barrier_eV": "The Fermi level less the substrate's valence edge.", "work_of_separation_J_per_m2": "The energy to part the interface into two relaxed slabs, with the film still strained.", "shortest_distance_across_A": "The shortest distance between an atom of the substrate and one of the film.", "interface_dipole_eV": "How far joining raises the film's levels against the substrate's, from where a common vacuum level puts them."}, "search": ["the learned potential PET-MAD, with D3's dispersion, relaxed 32 placings, and has a work of separation of 2.07 J/m² for this one", "HfO₂ ends, before relaxing and in one cell of its face, in HfO, HfO₂ at 0.4 Å, O₃ at 0.8 Å, HfO at 1.2 Å", "TiAl ends, before relaxing and in one cell of its face, in TiAl, TiAl at 2.3 Å", "TiAl's (101) is (111) on the fcc-like axes that are often used for it"], "other_endings": [], "bonding": "shortest distance across 2.01 Å (Al–O, the film's atom first); contacts within 1.17 times their covalent radii and 0.7 Å of both atoms' shortest: Al–O 1.8 per nm² at 2.01 Å, Ti–O 10.6 per nm² at 2.08–2.24 Å, Al–Hf 5.3 per nm² at 2.69–3.23 Å, Ti–Hf 1.8 per nm² at 2.84 Å", "structure": {"cell_A": [[5.037, 0.0, 0.0], [0.0, 11.249, 0.0], [0.0, 0.0, 43.2]], "symbols": "Hf O Hf O O O O O O Hf O Hf Hf O Hf O O O O O O Hf O Hf Hf O Hf O O O O O O Hf O Hf Hf O Hf O O O O O O Hf O Hf Hf O Hf O O O O O O Hf O Hf Hf O Hf O O O O O O Hf O Hf Hf O Hf O O O O O O Hf O Hf Hf O Hf O O O O O O Hf O Hf Ti Al Ti Al Ti Al Ti Al Ti Al Ti Al Ti Al Ti Al Ti Al Ti Al Ti Al Ti Al Ti Al Ti Al Ti Al Ti Al Ti Al Ti Al Ti Al Ti Al", "substrate_atoms": 96, "positions_from_the_learned_potential_A": [[4.28, 10.66, 7.87], [0.53, 0.67, 7.08], [1.38, 4.96, 7.78], [2.39, 6.56, 7.22], [2.56, 3.29, 7.87], [0.1, 3.3, 7.98], [2.68, 9.3, 8.16], [0.12, 8.84, 8.02], [4.64, 5.66, 8.43], [3.68, 7.47, 8.47], [3.07, 0.69, 8.79], [1.3, 1.78, 8.57], [3.85, 3.84, 9.46], [2.06, 5.07, 9.62], [1.35, 9.25, 9.76], [0.37, 11.08, 9.56], [0.03, 7.66, 10.23], [2.56, 7.58, 10.24], [0.06, 2.3, 10.32], [2.56, 2.43, 10.5], [3.1, 10.03, 10.75], [3.75, 0.72, 10.81], [4.47, 5.0, 11.09], [1.21, 6.14, 11.16], [3.83, 8.39, 11.84], [0.64, 9.46, 11.84], [1.23, 2.57, 12.16], [1.88, 4.49, 12.27], [2.51, 0.84, 12.47], [5.02, 0.79, 12.58], [2.51, 6.88, 12.69], [5.02, 6.82, 12.8], [4.37, 3.17, 13.02], [3.75, 5.11, 13.1], [3.18, 9.52, 13.4], [1.29, 10.56, 13.42], [3.75, 1.52, 14.16], [1.86, 2.56, 14.19], [1.29, 6.97, 14.49], [0.66, 8.91, 14.57], [0.01, 5.26, 14.78], [2.53, 5.2, 14.89], [0.01, 0.05, 15.0], [2.53, 11.24, 15.11], [3.18, 7.59, 15.33], [3.81, 9.52, 15.41], [4.37, 2.69, 15.71], [1.23, 3.73, 15.73], [3.81, 5.94, 16.47], [0.66, 6.98, 16.5], [1.23, 0.14, 16.8], [1.86, 2.08, 16.88], [2.51, 9.67, 17.09], [5.02, 9.62, 17.2], [2.51, 4.47, 17.31], [5.02, 4.41, 17.42], [4.37, 0.75, 17.64], [3.75, 2.69, 17.72], [3.18, 7.11, 18.02], [1.29, 8.15, 18.04], [3.75, 10.35, 18.78], [1.86, 0.14, 18.81], [1.29, 4.56, 19.11], [0.66, 6.49, 19.19], [0.01, 2.84, 19.4], [2.53, 2.78, 19.51], [0.01, 8.88, 19.62], [2.54, 8.81, 19.77], [3.13, 5.18, 19.98], [3.83, 7.09, 19.99], [4.4, 0.18, 20.42], [1.22, 1.3, 20.33], [3.8, 3.52, 21.05], [0.56, 4.64, 21.12], [1.28, 8.96, 21.4], [1.9, 10.9, 21.51], [2.55, 7.26, 21.77], [5.03, 7.35, 21.78], [2.47, 2.07, 21.98], [5.01, 2.0, 22.02], [4.6, 9.74, 22.77], [3.7, 0.36, 22.38], [3.06, 4.64, 22.6], [1.3, 5.77, 22.63], [3.77, 7.86, 23.46], [1.95, 8.95, 23.46], [1.27, 2.17, 23.74], [0.65, 4.05, 23.76], [4.81, 0.77, 24.19], [2.34, 0.37, 24.09], [0.03, 6.41, 24.04], [2.63, 6.4, 24.54], [2.96, 2.89, 24.89], [3.9, 4.71, 24.46], [4.33, 8.69, 25.35], [0.85, 10.23, 24.55], [4.38, 3.84, 36.01], [1.84, 5.24, 36.12], [2.77, 3.84, 33.74], [0.25, 5.25, 33.76], [1.16, 3.84, 31.46], [3.68, 5.24, 31.46], [4.6, 3.84, 29.26], [2.08, 5.26, 29.13], [3.04, 3.67, 26.94], [0.41, 5.18, 26.97], [4.38, 6.65, 36.01], [1.84, 8.05, 36.12], [2.77, 6.65, 33.74], [0.25, 8.06, 33.76], [1.16, 6.65, 31.46], [3.68, 8.06, 31.46], [4.58, 6.68, 29.11], [2.11, 8.06, 29.1], [2.89, 6.52, 26.6], [0.55, 8.14, 26.83], [4.38, 9.46, 36.01], [1.84, 10.86, 36.12], [2.77, 9.46, 33.74], [0.25, 10.87, 33.76], [1.16, 9.46, 31.46], [3.68, 10.87, 31.46], [4.64, 9.45, 29.2], [2.13, 10.85, 29.2], [3.16, 9.53, 26.8], [0.61, 10.98, 27.15], [4.38, 1.02, 36.01], [1.84, 2.43, 36.12], [2.77, 1.02, 33.74], [0.25, 2.43, 33.76], [1.16, 1.03, 31.46], [3.68, 2.43, 31.46], [4.52, 1.03, 29.18], [2.05, 2.39, 29.16], [3.36, 1.01, 25.86], [0.48, 2.42, 27.01]], "relaxed_positions_A": [[4.28, 10.66, 7.87], [0.53, 0.67, 7.08], [1.38, 4.96, 7.78], [2.39, 6.56, 7.22], [2.56, 3.29, 7.87], [0.1, 3.3, 7.98], [2.68, 9.3, 8.16], [0.12, 8.84, 8.02], [4.64, 5.66, 8.43], [3.68, 7.47, 8.47], [3.07, 0.69, 8.79], [1.3, 1.78, 8.57], [3.85, 3.84, 9.46], [2.06, 5.07, 9.62], [1.35, 9.25, 9.76], [0.37, 11.08, 9.56], [0.03, 7.66, 10.23], [2.56, 7.58, 10.24], [0.06, 2.3, 10.32], [2.56, 2.43, 10.5], [3.1, 10.03, 10.75], [3.75, 0.72, 10.81], [4.47, 5.0, 11.09], [1.21, 6.14, 11.16], [3.83, 8.39, 11.84], [0.64, 9.46, 11.84], [1.23, 2.57, 12.16], [1.88, 4.49, 12.27], [2.51, 0.84, 12.47], [5.02, 0.79, 12.58], [2.51, 6.88, 12.69], [5.02, 6.82, 12.8], [4.37, 3.17, 13.02], [3.75, 5.11, 13.1], [3.18, 9.52, 13.4], [1.29, 10.56, 13.42], [3.75, 1.52, 14.16], [1.86, 2.56, 14.19], [1.29, 6.97, 14.49], [0.66, 8.91, 14.57], [0.01, 5.26, 14.78], [2.53, 5.2, 14.89], [0.01, 0.05, 15.0], [2.53, 11.24, 15.11], [3.18, 7.59, 15.33], [3.81, 9.52, 15.41], [4.37, 2.69, 15.71], [1.23, 3.73, 15.73], [3.81, 5.94, 16.47], [0.66, 6.98, 16.5], [1.23, 0.14, 16.8], [1.86, 2.08, 16.88], [2.51, 9.67, 17.09], [5.02, 9.62, 17.2], [2.51, 4.47, 17.31], [5.02, 4.41, 17.42], [4.37, 0.75, 17.64], [3.75, 2.69, 17.72], [3.18, 7.11, 18.02], [1.29, 8.15, 18.04], [3.75, 10.35, 18.78], [1.86, 0.14, 18.81], [1.29, 4.56, 19.11], [0.66, 6.49, 19.19], [0.01, 2.84, 19.4], [2.53, 2.78, 19.51], [0.01, 8.88, 19.62], [2.54, 8.81, 19.75], [3.16, 5.17, 19.93], [3.82, 7.09, 20.02], [4.39, 0.2, 20.39], [1.22, 1.3, 20.38], [3.81, 3.51, 21.07], [0.59, 4.64, 21.09], [1.26, 8.96, 21.42], [1.9, 10.89, 21.48], [2.54, 7.26, 21.73], [5.02, 7.33, 21.77], [2.48, 2.08, 21.98], [5.02, 1.98, 22.03], [4.58, 9.74, 22.73], [3.69, 0.37, 22.41], [3.08, 4.65, 22.56], [1.3, 5.77, 22.64], [3.75, 7.86, 23.49], [1.91, 8.92, 23.44], [1.25, 2.17, 23.86], [0.64, 4.04, 23.67], [4.77, 0.73, 24.22], [2.3, 0.34, 24.04], [0.01, 6.4, 24.04], [2.61, 6.37, 24.48], [2.97, 2.89, 24.84], [3.9, 4.71, 24.43], [4.3, 8.64, 25.33], [0.83, 10.21, 24.58], [4.43, 3.83, 36.02], [1.89, 5.23, 36.14], [2.81, 3.83, 33.75], [0.29, 5.23, 33.78], [1.21, 3.83, 31.47], [3.72, 5.23, 31.47], [4.65, 3.81, 29.26], [2.11, 5.24, 29.14], [3.03, 3.64, 26.91], [0.42, 5.15, 26.97], [4.43, 6.64, 36.02], [1.89, 8.04, 36.14], [2.81, 6.64, 33.75], [0.29, 8.05, 33.78], [1.21, 6.64, 31.47], [3.72, 8.05, 31.47], [4.64, 6.66, 29.07], [2.14, 8.04, 29.1], [2.81, 6.52, 26.61], [0.54, 8.13, 26.8], [4.43, 9.45, 36.02], [1.89, 10.85, 36.14], [2.81, 9.45, 33.75], [0.29, 10.86, 33.78], [1.21, 9.45, 31.47], [3.72, 10.86, 31.47], [4.7, 9.46, 29.19], [2.17, 10.84, 29.2], [3.12, 9.52, 26.8], [0.62, 10.98, 27.15], [4.43, 1.01, 36.02], [1.89, 2.42, 36.14], [2.81, 1.01, 33.75], [0.29, 2.42, 33.78], [1.21, 1.01, 31.47], [3.72, 2.42, 31.47], [4.56, 1.03, 29.2], [2.09, 2.39, 29.16], [3.36, 0.97, 25.91], [0.51, 2.4, 26.99]], "largest_force_eV_per_A": 0.026}, "run_times": ["structure search with the learned potential PET-MAD and D3 (136 atoms): 387 s on 16 vCPUs (AMD EPYC).", "r²SCAN+rVV10 potentials and edges of a bulk crystal in our DFT code (24 atoms): 12 s on 16 vCPUs (Intel Xeon).", "HSE06 band edges of a bulk crystal in our DFT code (24 atoms): 25 s on 60 vCPUs (AMD EPYC).", "r²SCAN+rVV10 relaxation of a slab in our DFT code, 3 runs (40 to 136 atoms): 41 to 458 s each on 16 vCPUs (Intel Xeon).", "r²SCAN+rVV10 single point of a slab in our DFT code, 3 runs (40 to 136 atoms): 26 to 323 s each on 16 vCPUs (Intel Xeon)."]}